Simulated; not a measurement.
{"material": "Fm-3m Rh(111) on P-3m1 CaZn₂As₂(0001)", "family": "metals on semiconductors and insulators", "design": {"substrate": "CaZn2As2", "film": "Rh", "fit": 1}, "method": "One abrupt interface between two stoichiometric slabs in vacuum, at 0 K, with the film strained to the substrate. Indices are on the axes of each space group's standard setting. Each crystal was relaxed beforehand in r²SCAN+rVV10 in VASP. The learned potential PET-MAD ranked its faces and endings, and with D3 chose the arrangement, and but for magnetic metals and some other magnets set the film's thinning and inner displacements and each slab's far face, which DFT holds as they are. r²SCAN+rVV10 in our DFT code (PAW, 480 eV, dipole correction) relaxed up to 6 Å on each side of the interface, and the same atoms of each slab alone, for up to three pairs of endings. The values are those of the pair with the highest work of separation less the cost of its two cuts, which is the potential's less what the bare slabs gain in DFT. Band edges are those of the unstrained bulk crystals in HSE06, plus any spin–orbit shift from r²SCAN in VASP, lined up by the atoms' potentials in each slab's middle, and followed to the interface along any field there.", "check_against_measurements": {"summary": "The barriers were compared with published measurements on 249 pairs, whatever face was measured and with a pair's two barriers related by its measured gap, and were 0.45 eV off for electrons and 0.53 for holes (root mean square), with the largest misses on wide gaps. Their differences between two substrates under one metal beat predicting none, though for electrons only narrowly without the gaps of over 5 eV, but those between two metals on one substrate didn't: they were 0.44 eV off against 0.38, though 70% of those measured at 0.2 eV or more had the right sign. The works were compared with those of 62 pairs, mostly from liquid drops on ceramics or glass and then raised by 28% (the median by which the solid metals' calculated surface energies exceed their liquids' measured surface tensions), and were 0.76 J/m² too high on average, most of all on nitrides, SiC and diamond, and their differences were worse than predicting none (1.04 against 0.54 J/m²). The dipole is unchecked. Where two metals' barriers were calculated to differ by 0.65 eV or more, the measured difference was typically a third of that, so a ranking of metals is the calculation's, and may not hold in real contacts. The 25 electron barriers that were calculated at 0.6 eV or less, with 1.5 eV or more for holes, were 0.5 eV too low on average. About a fifth of the library was added after this comparison: most of its magnets, ordered alloys and semimetals, every crystal of over 24 atoms, and those with Pr, Nd or a noble gas. Eleven electron barriers with those metals, seven of them Cr's, were then 0.77 eV off, or 0.43 without Cr on BN, which was 2.2 eV too low. Three more were stopped unfinished.", "properties": {"electron barrier": {"bar": "missed, with an error in a change of substrate of 0.63 eV, against a bar of 0.40 and 1.31 for predicting no change", "least_change_taken_as_resolved": "0.65 eV"}, "hole barrier": {"bar": "missed, with an error in a change of substrate of 0.80 eV, against a bar of 0.40 and 1.71 for predicting no change", "least_change_taken_as_resolved": "0.8 eV"}}, "failed": {"a barrier's change between two metals on one substrate": "an error of 0.44 eV, against a bar of 0.40 and 0.38 for predicting no change", "work of separation": "an error in a change of 1.04 J/m², against a bar of 0.45 and 0.54 for predicting no change"}}, "known_limit": "Against measurements of liquid metals on crystals with a gap, this method's works of separation did worse than predicting no change. They are those of ideal, clean faces, and can be many times the measured ones, above all on diamond, SiC and nitrides.", "warnings": ["Nothing tests how far the two crystals would react in time, or whether this interface could be grown. Other faces, endings or oxygen contents can give very different values."], "substrate": {"formula": "CaZn2As2", "space_group": "P-3m1", "lattice_lengths_A": [4.134, 4.134, 6.963], "face": "(0001)", "cells_in_the_ending": 1, "outer_planes_before_relaxing": "Zn, As at 0.8 Å, Ca at 2.6 Å", "on_the_relaxed_bare_face": "each element's outermost atom lies at a depth of 0.0 Å for Zn, 0.4 Å for As and 2.3 Å for Ca", "hse06_gap_eV": 1.21, "r2scan_rvv10_gap_without_spin_orbit_coupling_eV": 0.89, "spin_orbit_coupling_included": true, "bare_ionisation_energy_eV": 4.58, "bare_electron_affinity_eV": 3.36}, "film": {"formula": "Rh", "space_group": "Fm-3m", "lattice_lengths_A": [3.795, 3.795, 3.795], "face": "(111)", "cells_in_the_ending": 1, "outer_planes_before_relaxing": "Rh, Rh at 2.2 Å", "note": "The lattice lengths are the unstrained crystal's, and the bare levels the strained film's.", "bare_work_function_eV": 5.2}, "fit": "7 cells of Rh(111) on 3 of CaZn₂As₂(0001), with [12-3] along [1-100], in 44.4 Å² and 102 atoms; the film is strained by +0.9% and +0.9% in the plane and −0.3% along its normal", "values": {"electron_barrier_eV": 0.58, "hole_barrier_eV": 0.63, "work_of_separation_J_per_m2": 2.29, "shortest_distance_across_A": 2.41, "interface_dipole_eV": 1.25}, "standard_errors": {}, "definitions": {"electron_barrier_eV": "The substrate's conduction edge less the Fermi level.", "hole_barrier_eV": "The Fermi level less the substrate's valence edge.", "work_of_separation_J_per_m2": "The energy to part the interface into two relaxed slabs, with the film still strained.", "shortest_distance_across_A": "The shortest distance between an atom of the substrate and one of the film.", "interface_dipole_eV": "How far joining raises the film's levels against the substrate's, from where a common vacuum level puts them."}, "search": ["the learned potential PET-MAD, with D3's dispersion, relaxed 32 placings, and has a work of separation of 2.43 J/m² for this one", "CaZn₂As₂ ends, before relaxing and in one cell of its face, in Zn, As at 0.8 Å, Ca at 2.6 Å"], "other_endings": [], "bonding": "shortest distance across 2.41 Å (Rh–Zn, the film's atom first); contacts within 1.17 times their covalent radii and 0.7 Å of both atoms' shortest: Rh–Zn 20.3 per nm² at 2.41–2.94 Å, Rh–As 15.8 per nm² at 2.60–2.94 Å", "structure": {"cell_A": [[0.0, 7.16, 0.0], [-6.2, -3.58, 0.0], [0.0, 0.0, 51.84]], "symbols": "Zn As Ca As Zn Zn As Ca As Zn Zn As Ca As Zn Zn As Ca As Zn Zn As Ca As Zn Zn As Ca As Zn Zn As Ca As Zn Zn As Ca As Zn Zn As Ca As Zn Zn As Ca As Zn Zn As Ca As Zn Zn As Ca As Zn Rh Rh Rh Rh Rh Rh Rh Rh Rh Rh Rh Rh Rh Rh Rh Rh Rh Rh Rh Rh Rh Rh Rh Rh Rh Rh Rh Rh Rh Rh Rh Rh Rh Rh Rh Rh Rh Rh Rh Rh Rh Rh", "substrate_atoms": 60, "positions_from_the_learned_potential_A": [[-2.07, 1.19, 6.73], [-4.14, 2.39, 7.11], [-4.13, 0.0, 9.05], [-2.07, 1.19, 10.85], [-4.13, 2.39, 11.61], [-2.07, 1.19, 13.43], [-4.13, 2.39, 14.2], [-4.13, -0.0, 16.0], [-2.07, 1.19, 17.8], [-4.13, 2.39, 18.58], [-2.07, 1.19, 20.39], [-4.13, 2.39, 21.16], [-4.13, -0.0, 22.97], [-2.07, 1.19, 24.77], [-4.13, 2.39, 25.54], [-2.07, 1.19, 27.35], [-4.14, 2.39, 28.13], [-4.13, 0.07, 29.92], [-2.05, 1.15, 32.27], [-4.19, 2.52, 32.22], [-4.13, -2.39, 6.73], [-0.0, 2.39, 7.11], [-6.2, -3.57, 9.05], [-4.13, -2.39, 10.85], [-6.2, -1.19, 11.61], [-4.13, -2.39, 13.43], [-6.2, -1.19, 14.2], [0.0, 0.0, 16.0], [-4.13, -2.39, 17.8], [-6.2, -1.19, 18.58], [-4.13, -2.39, 20.39], [-6.2, -1.19, 21.16], [0.0, 0.0, 22.97], [-4.13, -2.39, 24.77], [-6.2, -1.19, 25.54], [-4.13, -2.39, 27.35], [-6.19, -1.2, 28.13], [-0.07, -0.03, 29.92], [-4.14, 4.76, 31.44], [-6.03, -1.18, 32.23], [-6.2, 1.19, 6.73], [-2.07, -1.19, 7.11], [-2.06, 3.58, 9.05], [-0.0, 4.77, 10.85], [-2.07, 5.97, 11.61], [0.0, 4.77, 13.43], [-2.07, 5.97, 14.2], [-2.07, 3.58, 16.0], [0.0, 4.77, 17.8], [-2.07, 5.97, 18.58], [0.0, 4.77, 20.39], [-2.07, 5.97, 21.16], [-2.07, 3.58, 22.97], [0.0, 4.77, 24.77], [-2.07, 5.97, 25.54], [0.0, 4.77, 27.35], [-2.08, -1.2, 28.13], [-2.01, 3.54, 29.91], [-6.18, 1.19, 31.88], [-2.14, 5.77, 32.21], [-1.74, 2.64, 45.11], [-0.27, 3.15, 42.98], [-1.45, 4.17, 40.83], [-1.74, 2.66, 38.64], [-0.26, 3.15, 36.48], [-1.44, 4.18, 34.28], [-3.51, 0.59, 45.11], [-2.04, 1.1, 42.98], [-3.22, 2.13, 40.83], [-3.53, 0.59, 38.64], [-2.03, 1.11, 36.56], [-3.18, 2.12, 34.4], [-0.86, 0.08, 45.11], [-5.58, -2.99, 42.98], [-0.56, 1.62, 40.83], [-0.84, 0.07, 38.64], [-5.55, -3.01, 36.42], [-0.59, 1.58, 34.39], [-5.29, -1.45, 45.11], [-3.81, -0.94, 42.98], [-4.99, 0.08, 40.83], [-5.28, -1.46, 38.63], [-3.83, -0.96, 36.44], [-4.99, 0.08, 34.32], [-2.63, 5.19, 45.11], [-1.15, 5.7, 42.98], [-2.33, -0.43, 40.83], [-2.64, 5.2, 38.63], [-1.15, 5.7, 36.48], [-2.35, -0.39, 34.41], [-6.17, 1.1, 45.11], [-4.7, 1.61, 42.98], [-5.88, 2.64, 40.83], [-6.17, 1.1, 38.64], [-4.7, 1.63, 36.49], [-5.88, 2.62, 34.27], [-4.4, 3.15, 45.11], [-2.93, 3.66, 42.98], [-4.11, 4.69, 40.83], [-4.39, 3.16, 38.63], [-2.92, 3.69, 36.43], [-4.11, 4.7, 34.02]], "relaxed_positions_A": [[-2.07, 1.19, 6.73], [-4.14, 2.39, 7.11], [-4.13, 0.0, 9.05], [-2.07, 1.19, 10.85], [-4.13, 2.39, 11.61], [-2.07, 1.19, 13.43], [-4.13, 2.39, 14.2], [-4.13, 0.0, 16.0], [-2.07, 1.19, 17.8], [-4.13, 2.39, 18.58], [-2.07, 1.19, 20.39], [-4.13, 2.39, 21.16], [-4.13, 0.0, 22.97], [-2.07, 1.19, 24.77], [-4.13, 2.39, 25.54], [-2.07, 1.19, 27.35], [-4.13, 2.39, 28.12], [-4.12, 0.06, 29.92], [-2.06, 1.16, 32.26], [-4.23, 2.54, 32.26], [-4.13, -2.39, 6.73], [-0.0, 2.39, 7.11], [-6.2, -3.57, 9.05], [-4.13, -2.39, 10.85], [-6.2, -1.19, 11.61], [-4.13, -2.39, 13.43], [-6.2, -1.19, 14.2], [0.0, 0.0, 16.0], [-4.13, -2.39, 17.8], [-6.2, -1.19, 18.58], [-4.13, -2.39, 20.39], [-6.2, -1.19, 21.16], [0.0, 0.0, 22.97], [-4.13, -2.39, 24.77], [-6.2, -1.19, 25.54], [-4.13, -2.39, 27.35], [-6.19, -1.2, 28.12], [-0.06, -0.03, 29.92], [-4.14, 4.76, 31.43], [-6.01, -1.18, 32.25], [-6.2, 1.19, 6.73], [-2.07, -1.19, 7.11], [-2.06, 3.58, 9.05], [-0.0, 4.77, 10.85], [-2.07, 5.97, 11.61], [0.0, 4.77, 13.43], [-2.07, 5.97, 14.2], [-2.07, 3.58, 16.0], [0.0, 4.77, 17.8], [-2.07, 5.97, 18.58], [0.0, 4.77, 20.39], [-2.07, 5.97, 21.16], [-2.07, 3.58, 22.97], [0.0, 4.77, 24.77], [-2.07, 5.97, 25.54], [0.0, 4.77, 27.35], [-2.07, -1.2, 28.12], [-2.01, 3.53, 29.91], [-6.19, 1.19, 31.87], [-2.14, 5.75, 32.24], [-1.75, 2.65, 45.13], [-0.27, 3.16, 43.0], [-1.45, 4.18, 40.84], [-1.74, 2.66, 38.66], [-0.27, 3.16, 36.5], [-1.44, 4.2, 34.29], [-3.52, 0.6, 45.13], [-2.05, 1.11, 43.0], [-3.22, 2.14, 40.84], [-3.53, 0.6, 38.66], [-2.04, 1.12, 36.57], [-3.18, 2.13, 34.39], [-0.86, 0.09, 45.13], [-5.59, -2.98, 43.0], [-0.57, 1.63, 40.84], [-0.85, 0.08, 38.66], [-5.57, -2.99, 36.44], [-0.59, 1.58, 34.39], [-5.29, -1.44, 45.13], [-3.82, -0.93, 43.0], [-5.0, 0.09, 40.84], [-5.29, -1.45, 38.64], [-3.83, -0.94, 36.45], [-5.0, 0.09, 34.32], [-2.63, 5.2, 45.13], [-1.16, 5.72, 43.0], [-2.34, -0.42, 40.84], [-2.64, 5.21, 38.64], [-1.16, 5.71, 36.5], [-2.35, -0.38, 34.41], [-6.18, 1.11, 45.13], [-4.7, 1.62, 43.0], [-5.88, 2.65, 40.84], [-6.17, 1.11, 38.66], [-4.7, 1.63, 36.5], [-5.87, 2.63, 34.3], [-4.41, 3.16, 45.13], [-2.93, 3.67, 43.0], [-4.11, 4.7, 40.84], [-4.39, 3.17, 38.64], [-2.93, 3.7, 36.44], [-4.11, 4.7, 34.08]], "largest_force_eV_per_A": 0.012}, "run_times": ["structure search with the learned potential PET-MAD and D3 (102 atoms): 94 s on 16 vCPUs (AMD EPYC).", "r²SCAN+rVV10 potentials and edges of a bulk crystal in our DFT code (5 atoms): 8 s on 16 vCPUs (Intel Xeon).", "HSE06 band edges of a bulk crystal in our DFT code (5 atoms): 12 s on 16 vCPUs (Intel Xeon).", "r²SCAN+rVV10 relaxation of a slab in our DFT code, 3 runs (42 to 102 atoms): 45 to 670 s each on 16 vCPUs (AMD EPYC, Intel Xeon).", "r²SCAN+rVV10 single point of a slab in our DFT code (102 atoms): 455 s on 60 vCPUs (AMD EPYC).", "r²SCAN+rVV10 single point of a slab in our DFT code, 2 runs (42 to 60 atoms): 65 to 142 s each on 16 vCPUs (AMD EPYC)."]}